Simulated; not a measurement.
{"series": "Single impacts of Ar at 35 eV on bare Cu(111), along the normal", "what_changes": "the aim", "about": "These values are gathered from the members' own records, and the series may have further members that aren't given here. A pair of members is compared in the methods that have both. The methods disagree on it if two put it in opposite orders, each by more than any stated margin, and it's otherwise too close to tell if one is within that margin. Signs are counted likewise. A percentage is null where the mean size is within the margin. Agreement between methods doesn't show that they're right.", "quantities": [{"quantity": "the share of its energy that the projectile takes away, in %", "methods_and_checks": ["Each value is from one trajectory of a neutral atom into a slab at rest, by Born–Oppenheimer dynamics in VASP in the functional that is named. In r²SCAN this method passed our check against measured scattering and trapping of noble gases on Pt and W, which doesn't test damage or sputtering. The periodic cells are small, which can change what leaves and the damage. Such cells were tested against much larger ones with Ar, on a learned potential. Where either cell lost an atom off its top, both lost as many in about 70%. The counts of broken bonds differed by 28% of their mean. Bonds are judged by distance."], "members": [{"member": "a point 0.1 Å from the highest Cu atom", "note": "In r²SCAN: The Ar is reflected, and keeps 4.05 eV (11.6% of its energy). Nothing else leaves within 535 fs. No bond is left broken or new. Its own record lists a doubt.", "r²SCAN": 11.6}, {"member": "a point 0.1 Å from the middle of the widest gap between the top atoms", "note": "In r²SCAN: The Ar is reflected, and keeps 2.39 eV (6.8% of its energy). Nothing else leaves within 537 fs. No bond is left broken or new.", "r²SCAN": 6.8}, {"member": "point 1 of an evenly scattered sequence", "note": "In r²SCAN: The Ar is reflected, and keeps 5.84 eV (16.7% of its energy). Nothing else leaves within 537 fs. No bond is left broken or new.", "r²SCAN": 16.7}]}, {"quantity": "the projectile's greatest depth beneath the host's highest atom, in Å", "methods_and_checks": ["Each value is from one trajectory of a neutral atom into a slab at rest, by Born–Oppenheimer dynamics in VASP in the functional that is named. In r²SCAN this method passed our check against measured scattering and trapping of noble gases on Pt and W, which doesn't test damage or sputtering."], "members": [{"member": "a point 0.1 Å from the highest Cu atom", "note": "Its own record lists a doubt.", "r²SCAN": -1.14}, {"member": "a point 0.1 Å from the middle of the widest gap between the top atoms", "r²SCAN": 0.87}, {"member": "point 1 of an evenly scattered sequence", "r²SCAN": -0.74}]}, {"quantity": "the greatest kinetic energy of any of the slab's atoms, in eV", "methods_and_checks": ["Each value is from one trajectory of a neutral atom into a slab at rest, by Born–Oppenheimer dynamics in VASP in the functional that is named. In r²SCAN this method passed our check against measured scattering and trapping of noble gases on Pt and W, which doesn't test damage or sputtering."], "members": [{"member": "a point 0.1 Å from the highest Cu atom", "note": "Its own record lists a doubt.", "r²SCAN": 27.13}, {"member": "a point 0.1 Å from the middle of the widest gap between the top atoms", "r²SCAN": 6.81}, {"member": "point 1 of an evenly scattered sequence", "r²SCAN": 17.77}]}, {"quantity": "the potential energy at the step with the greatest force on the projectile, in eV", "methods_and_checks": ["Single points in VASP on structures from one r²SCAN trajectory for each member, counted from the slab at rest and the projectile far away. All the methods share those structures, and what an impact leaves is partly chance, so their agreement doesn't make a jump between members a trend. No such energy has been checked against a measurement."], "members": [{"member": "a point 0.1 Å from the highest Cu atom", "note": "Its own record lists a doubt.", "r²SCAN": 22.74, "r²SCAN+rVV10": 22.54, "PBEsol": 22.01, "RPBE": 23.71}, {"member": "a point 0.1 Å from the middle of the widest gap between the top atoms", "r²SCAN": 16.64, "r²SCAN+rVV10": 16.4, "PBEsol": 15.72, "RPBE": 18.02}, {"member": "point 1 of an evenly scattered sequence", "r²SCAN": 18.34, "r²SCAN+rVV10": 18.12, "PBEsol": 17.58, "RPBE": 19.47}], "agreement": {"margin": 0.2, "all methods": {"on_each_member's_sign": {"agree": 3, "disagree": 0}, "on_each_pair's_order": {"agree": 3, "disagree": 0}}, "r²SCAN+rVV10 against r²SCAN": {"on_each_member's_sign": {"agree": 3, "disagree": 0}, "on_each_pair's_order": {"agree": 3, "disagree": 0}, "mean_difference": -0.22, "mean_absolute_difference_as_percent_of_the_mean_size": 1.1, "mean_absolute_difference_in_changes_between_members_as_percent_of_their_mean_size": 0.7}, "PBEsol against r²SCAN": {"on_each_member's_sign": {"agree": 3, "disagree": 0}, "on_each_pair's_order": {"agree": 3, "disagree": 0}, "mean_difference": -0.803, "mean_absolute_difference_as_percent_of_the_mean_size": 4.2, "mean_absolute_difference_in_changes_between_members_as_percent_of_their_mean_size": 3.1}, "RPBE against r²SCAN": {"on_each_member's_sign": {"agree": 3, "disagree": 0}, "on_each_pair's_order": {"agree": 3, "disagree": 0}, "mean_difference": 1.16, "mean_absolute_difference_as_percent_of_the_mean_size": 6.0, "mean_absolute_difference_in_changes_between_members_as_percent_of_their_mean_size": 6.7}}}]}